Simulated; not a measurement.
{"film": "amorphous In–Sn oxide (In:Sn = 9:1)", "defect": "an oxygen vacancy", "series": "Oxygen vacancies in amorphous In–Sn oxide (In:Sn = 9:1), from site to site", "method": "Plane-wave PAW DFT in our DFT code, at the one k-point (¼, ¼, ¼) and at the film's own fixed lattice. r²SCAN found the structures, with the middle of a smooth cutoff at 330 eV in the searches and then at 540 eV. HSE06, DD-PBE0 and HISS are single points at those structures, at 510 eV. DD-PBE0 has 1/ε∞ = 0.242 of exact exchange, by the film's calculated ε∞, and HISS is a double range-separated hybrid. An even number of electrons was relaxed without spin, and then tested for a lower magnetic state in r²SCAN, but in the hybrids only at saddles with a narrow gap. \"HSE06, relaxed\" is no single point, but has each structure converged again in HSE06. At each charge DFT relaxed starting structures about the site, and for a full shell that stayed there a learned potential proposed more. The lowest form at the site was taken, which needn't be the lowest in the cell. Where hops were searched, it then settled, step by step, into any lower minimum that it reaches with its electrons kept, either over less than 0.2 eV or, if that minimum is no hop away, by a way no higher than its lowest hop. Values are for the settled form unless they say otherwise. A vacancy lies at that O site of the perfect film which is left over when all O are matched to those by the least movement, so it can move while trapped electrons stay on some of the same metals. An ionised one often settles at another site, and its main level then includes that move. Annealing, which wasn't done, would let an ionised one find lower sites and the glass close up further about it, and so raise its levels. Where no other start held two electrons, some moved metals or an O by 1 to 3 Å to make room for them, and how fast such a form arises is unknown. A hop moves an O or H by over 1.5 Å to another site, or changes what an H is bonded to. It keeps any trapped electrons at every minimum and saddle on its way, and in r²SCAN has a barrier back of at least 0.15 eV. Its barrier is r²SCAN's highest saddle over the start, with no zero-point energy or correction for images. Where it has several, those within 0.1 eV of that one were tested too, and some lower ones, as where its prefactor is large. Its rate adds the waiting time over any of them that lengthens the wait by a quarter or more in some method. An untested one may still be the slowest. A rate is along that one way, and counts no time in any minimum but the start. A hop's end may fall further. A single hop may be undone, so these aren't the activation energies of diffusion. Climbing-image nudged elastic bands (NEBs) ran towards the likeliest neighbouring minima. A saddle was sought at each hump, and any that converged was relaxed down both sides, until saddles, or NEBs with no hump, joined the two ends, or a few rounds had run. The lowest hops found are given, with each sort of end in turn. Rates are from harmonic transition-state theory with quantum modes and no thermal expansion, times Skodje and Truhlar's tunnelling factor for a parabolic barrier. A prefactor is one saddle's rate divided by exp(−barrier/kT), so it includes the zero-point energy, which the barrier leaves out. Every method's rate has r²SCAN's prefactor, in which any other mode within 15 cm⁻¹ of zero counts as 15. The modes are the whole cell's, at the lower cutoff. Structures and charges are r²SCAN's. A metal counts as bonded to O and to H within 2.65 and 2.45 Å for In and 2.6 and 2.35 Å for Sn. A bond to O is broken or made if it passes that by 0.15 Å on both sides. Coordinates are in Å from the O, the vacant site, the H or the middle of two H.", "film's_making": "The film is modelled by 6 cubic and periodic cells of 153 atoms, with no surface and no hydrogen of their own. They're fully oxidised (In at +3, Sn at +4), so no cation dopes them, and they have no carriers. A learned potential cooled each from a melt, at 30 K/ps from 1,900 to 700 K, at no pressure. Its cations began mixed at random, and cells so small can't show whether they would separate. 6 more of this film's cells were dropped for beginning to crystallise. r²SCAN relaxed the cells to zero pressure, though a cube keeps a shear stress, mostly of 1 to 2 GPa, and aged them: it put a vacancy (neutral, and +2) or a proton at each O, or a hydride beside each metal atom, relaxed, undid that and relaxed again, and kept forms that were over 0.04 eV lower with no O–O or metal–metal bond. A wider search can still find lower ones. A sputtered or ALD film isn't made so, and its structure may differ.", "known_errors": "A random sample of defects was repeated, across some tens of amorphous oxides of In or Sn with various other cations. At the same structures, 55 r²SCAN barriers differed in VASP by 0.04 eV (root mean square; 5% of their mean). Against the RPA at the same structures, 227 barriers differed by 14% of their mean in r²SCAN, 8% in HSE06, 7% in DD-PBE0 and 18% in HISS (root mean squares). On average r²SCAN's were 7% lower, and HISS's 7% higher. The following tests are of the same methods in amorphous In–Ga–Zn oxides, and not in this film. At 34 sites r²SCAN's search was repeated with twice the effort and another seed. Of their 50 lowest barriers, 37 stayed within 0.05 eV. The rest moved by a median of 24%, and three several-fold, mostly as the defect began in another form. At the full cutoff and with opposite finite differences, 12 hops' r²SCAN prefactors moved by 0.08 of a decade (root mean square; 20%), but the harmonic approximation itself wasn't tested. Converged again in cells eight times as large, in r²SCAN at the lower cutoff, 61 barriers moved by 0.10 eV (root mean square; 12% of their mean), and most where the defect rearranges the film widely. Nine more had saddles whose filled level lay over r²SCAN's conduction edge or within 0.3 eV of it, and at least four of those ionised. Even with their electrons kept at the defect, the nine fell by 25% on average (17% in HSE06 at those structures), and two by over 75%. ", "lab_check": "Nothing that this method gives for defects in this film has been checked against measurements. Against six measured amorphous oxides with Sn or Mg, HSE06's gaps were on average 31% too narrow, and HISS's and DD-PBE0's 12 and 15% off (root mean squares). What follows is of the same method in oxides of In, Ga and Zn alone. We found no measured barrier or rate that is known to be this defect's, so these values are unchecked. Models of films' anneals and transistors' drift that were built on like calculations have missed their tests against measurements.", "cell": {"atoms": "In54 Sn6 O93", "side_Å": 12.61, "film's_density_g/cm³": 6.94}, "site": "cell 4, site 101 (In4), an O that was chosen at random, apart from its cell's others", "charges": [{"charge": "+2", "start": {"vacant_O_site_in_the_perfect_film,_which_isn't_the_chosen_one": {"its_metals_(and_how_many_O_each_has)": "In at 2.09 Å (6 O), In at 2.14 Å (5 O), In at 2.16 Å (6 O)", "Bader_charge_e": -1.28, "electron's_potential_energy_over_the_mean_at_O_eV": 0.63}}, "search": "20 relaxations at neighbouring places, 35 NEBs and 32 saddles", "hops": [{"hop": "the vacancy moves", "saddles_on_the_way": 3, "at_the_highest": "a rearrangement on the way", "film's_change": {"furthest_move": "O by 2.44 Å", "move_over_0.5_Å": "5 O", "bonds_broken": "9 In–O and 1 Sn–O", "bonds_made": "4 In–O and 1 Sn–O"}, "saddle": {"its_unstable_mode_moves_most": "O", "moving_O's_metals": "In at 2.17 Å (6 O), In at 2.18 Å (6 O)", "atoms_within_3.5_Å_of_the_moving_O_xyz": "O 0.00 0.00 0.00; In -1.94 -0.48 0.85; In 0.03 -1.82 -1.20; In 0.40 1.94 1.82; O -1.58 1.83 1.20; In -1.58 2.01 -1.02; In 0.97 -1.60 2.19; O -1.65 -2.36 -0.10; O -0.83 -0.79 2.77; O -2.93 0.31 -0.92; O 1.24 -2.86 0.50; O 1.98 -1.88 -1.91; O 2.53 1.71 1.69", "imaginary_wavenumber_cm⁻¹": 142}, "end": {"metals_about_the_emptied_site": "In4"}, "end_over_the_start_eV": {"r²SCAN": 0.28, "HSE06": 0.2, "DD-PBE0": 0.2, "HISS": 0.08, "HSE06, relaxed": 0.15}, "barrier_eV": {"r²SCAN": 0.45, "HSE06": 0.45, "DD-PBE0": 0.45, "HISS": 0.44, "HSE06, relaxed": 0.44}, "barrier's_range_across_methods": {"eV": 0.01, "percent_of_their_mean": 3}, "zero-point_change_eV": 0.01, "other_saddles_that_slow_it": [{"over_r²SCAN's_highest_eV": {"r²SCAN": -0.01, "HSE06": -0.09, "DD-PBE0": -0.09, "HISS": -0.19}, "imaginary_wavenumber_cm⁻¹": 149, "zero-point_change_eV": 0.03, "prefactor_THz": {"100 °C": 0.27, "250 °C": 0.31, "400 °C": 0.33}}], "rates": {"100 °C": {"prefactor_THz": 0.8, "log10_of_the_rate_per_second": {"r²SCAN": 5.3, "HSE06": 5.7, "DD-PBE0": 5.7, "HISS": 5.9, "HSE06, relaxed": 5.9}, "range_in_decades": 0.6}, "250 °C": {"prefactor_THz": 0.85, "log10_of_the_rate_per_second": {"r²SCAN": 7.1, "HSE06": 7.4, "DD-PBE0": 7.4, "HISS": 7.6, "HSE06, relaxed": 7.6}, "range_in_decades": 0.6}, "400 °C": {"prefactor_THz": 0.88, "log10_of_the_rate_per_second": {"r²SCAN": 8.1, "HSE06": 8.4, "DD-PBE0": 8.3, "HISS": 8.6, "HSE06, relaxed": 8.5}, "range_in_decades": 0.5}}, "notes": ["Its rates count the other saddle given too, while the barrier and the prefactor beside them are those of r²SCAN's highest alone. A height over it is from single points at both saddles, as the search left them, with spin tested only at a narrow gap. Relaxed HSE06 takes HSE06's."]}, {"hop": "the vacancy moves", "saddles_on_the_way": 4, "film's_change": {"furthest_move": "O by 2.27 Å", "move_over_0.5_Å": "17 O and 7 In", "bonds_broken": "13 In–O and 1 Sn–O", "bonds_made": "14 In–O"}, "saddle": {"its_unstable_mode_moves_most": "O", "moving_O's_metals": "In at 2.08 Å (5 O), In at 2.09 Å (5 O), In at 2.14 Å (6 O)", "atoms_within_3.5_Å_of_the_moving_O_xyz": "O 0.00 0.00 0.00; In -1.69 -0.86 -0.86; In 1.65 -0.14 -1.28; In 0.08 1.07 1.85; O -0.35 -0.75 -2.51; O 1.63 -0.41 2.06; O -1.53 -0.45 2.56; In 1.25 -2.36 1.45; O 0.83 2.86 0.95; O -3.15 0.54 -1.18; O -1.90 2.12 1.93; O -2.81 -1.97 0.55", "imaginary_wavenumber_cm⁻¹": 68}, "end": {"metals_about_the_emptied_site": "In4"}, "end_over_the_start_eV": {"r²SCAN": 0.29, "HSE06": 0.17, "DD-PBE0": 0.18, "HISS": 0.07, "HSE06, relaxed": 0.25}, "barrier_eV": {"r²SCAN": 0.93, "HSE06": 0.7, "DD-PBE0": 0.71, "HISS": 0.5, "HSE06, relaxed": 0.75}, "barrier's_range_across_methods": {"eV": 0.43, "percent_of_their_mean": 60}, "zero-point_change_eV": 0.07, "other_saddles_that_slow_it": [{"over_r²SCAN's_highest_eV": {"r²SCAN": -0.05, "HSE06": 0.12, "DD-PBE0": 0.11, "HISS": 0.28}, "imaginary_wavenumber_cm⁻¹": 91, "zero-point_change_eV": 0.02, "prefactor_THz": {"100 °C": 1.9, "250 °C": 2.2, "400 °C": 2.3}}], "rates": {"100 °C": {"prefactor_THz": 0.031, "log10_of_the_rate_per_second": {"r²SCAN": -2.0, "HSE06": 0.9, "DD-PBE0": 0.7, "HISS": 1.8, "HSE06, relaxed": 0.1}, "range_in_decades": 3.9}, "250 °C": {"prefactor_THz": 0.043, "log10_of_the_rate_per_second": {"r²SCAN": 1.7, "HSE06": 3.8, "DD-PBE0": 3.7, "HISS": 4.8, "HSE06, relaxed": 3.3}, "range_in_decades": 3.1}, "400 °C": {"prefactor_THz": 0.05, "log10_of_the_rate_per_second": {"r²SCAN": 3.7, "HSE06": 5.4, "DD-PBE0": 5.3, "HISS": 6.4, "HSE06, relaxed": 5.0}, "range_in_decades": 2.7}}, "notes": ["Its rates count the other saddle given too, while the barrier and the prefactor beside them are those of r²SCAN's highest alone. A height over it is from single points at both saddles, as the search left them, with spin tested only at a narrow gap. Relaxed HSE06 takes HSE06's."]}], "notes": ["1 of the lowest hops didn't hold at the full cutoff."]}, {"charge": "0", "start": {"vacant_O_site_in_the_perfect_film": {"its_metals_(and_how_many_O_each_has)": "In at 2.13 Å (5 O), In at 2.14 Å (6 O), In at 2.21 Å (6 O), In at 2.25 Å (6 O)", "Bader_charge_e": -1.28, "electron's_potential_energy_over_the_mean_at_O_eV": -0.27}, "trapped_electrons": {"of_the_highest_filled_level": "In with 5 O has 10% (and gains 0.33 e), In with 5 O has 9% (and gains 0.33 e)", "closest_of_those_metals": "In–In at 2.99 Å, against 3.20 in the perfect film"}}, "search": "14 relaxations at neighbouring places, 6 NEBs and 4 saddles", "ionising": "It can give electrons to the conduction band. In r²SCAN the lowest such way found has its top 0.00 eV over the start. That is only an upper bound, and has no rate, since the band lies well over its true edge at this k-point.", "hops": "None with a converged saddle and its electrons trapped all the way was found within about 3.5 eV, which doesn't show that there is none.", "notes": ["The search went on past any minimum in which its electrons stayed on the same two metals, or in the same lone pair of a Sn, Sb or Ge, and counted that as its own site."]}], "note_on_the_runs": "A run of rough relaxations has up to four, with the time of all and the steps of the longest.", "run_times": ["rough r²SCAN relaxations of a search, in our DFT code, 12 runs (152 atoms): 102 to 1,239 s each on 4 vCPUs (AMD EPYC, Intel Xeon).", "rough r²SCAN bands, with their saddles and descents, in our DFT code, 41 runs (152 atoms): 167 to 4,932 s each on 4 vCPUs (AMD EPYC, Intel Xeon).", "r²SCAN saddle search and single point, in our DFT code, 2 runs (152 atoms): 429 to 723 s each on 8 vCPUs (Intel Xeon).", "single points in HSE06, DD-PBE0, HISS, with the search for lower states, in our DFT code, 5 runs (152 atoms): 43 to 55 s each on one H100.", "HSE06 saddle search and single point, in our DFT code, 2 runs (152 atoms): 32 to 47 s each on one H100.", "r²SCAN relaxation and single point, in our DFT code, 4 runs (152 atoms): 359 to 690 s each on 8 vCPUs (Intel Xeon).", "HSE06 relaxation and single point, in our DFT code, 3 runs (152 atoms): 25 to 32 s each on one H100.", "the whole cell's rough r²SCAN force constants, by finite differences, in our DFT code, 7 runs (152 atoms): 139 to 185 s each on one H100.", "single points in r²SCAN, HSE06, DD-PBE0, HISS, with the search for lower states, in our DFT code, 5 runs (152 atoms): 36 to 60 s each on one H100."]}